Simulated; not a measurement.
{"subject": "Segregation of Ni to the Σ3 (110) twist boundary of Mo (bcc)", "series": ["Guests at the Σ3 (110) twist boundary of Mo (bcc), in which the guest changes", "Ni at the grain boundaries of Mo (bcc), in which the boundary changes", "Ni at the Σ3 (110) twist boundary of bcc metals, in which the host changes"], "method": "Plane-wave PAW r²SCAN, at a cutoff of 480 eV, with no spin–orbit coupling, zero-point energy or entropy. The periodic cell has 156 sites and one guest for every 0.84 nm² of the boundary, 9.5 Å from its images. Its size is fixed, and its second boundary, whose atoms are held, is 15.6 Å away. The learned potential PET-MAD proposed forms at the boundary from 27 starts. r²SCAN relaxed 7 of those forms, mostly the likeliest to be lowest. The perfect crystal, in a cell of 128 sites, was searched likewise. The starts had the guest both on sites and in holes, and an atom that it replaces goes to the perfect crystal. The boundary has more symmetry than the whole cell, so some of the forms that were relaxed may be near copies. Only the lowest of any that match is listed. A guest beside a vacancy wasn't tried, and a large one may lie lower there. Relaxations ran to 0.015 eV/Å, looser than the program's default, on 4 k-points with a Gaussian smearing of 0.25 eV. Each energy is a single point on 23 k-points, at a smearing of 0.15 eV, with a search for lower electronic states, extrapolated to no smearing. In those the program solves a few k-points and interpolates to the rest, which isn't its default, and the search's trials take a coarser mesh. The other cells' meshes are about as dense. The other methods are such single points on r²SCAN's lowest structures, scaled to their own volume of Mo: PBEsol (360 eV, lengths × 0.9932) and RPBE (360 eV, lengths × 1.008). Neighbours are an element's atoms up to 1.25 times as far as its nearest. A segregation energy is a form's energy less that of the guest's lowest form in the perfect crystal, so a negative one means that the boundary binds it. Whether the guest would dissolve or precipitate isn't tested.", "known_errors": "In our tests on 14 cases in metals, twice the area moved the lowest segregation energy by 0.04 eV on average (6% of the mean size, and at most 0.20 eV), and the change in the work of separation by 0.05 eV on average (5% of the mean size, and at most 0.39 eV). Harder searches on other potentials found a form over 0.05 eV lower, in the bulk or at the boundary, in none of 40 random cases, and on the faces in 1 of 40.", "lab_check": "This sort missed its lab check, of segregation energies in metals. Differences between guests' enthalpies in one metal were off by 0.43 eV, or 139% of their measured size. The median of three of our higher-energy boundaries stood for a polycrystal. Ours is the lowest site's energy at 0 K, while a measurement is made hot, and averages over many sites.", "clean_boundary": {"method": "r²SCAN", "crystal": "bcc", "sigma": 3, "disorientation_deg": 60.0, "energy_J_m2": 0.673, "excess_volume_A": 0.07, "work_of_separation_J_m2": 5.39, "roomiest_hole_radius_A": 1.93, "roomiest_hole_radius_in_the_bulk_A": 1.76, "repeat_in_coincidence_cells": 1, "found_by": "A search of 2,604 trials on interatomic potentials, ranked by the learned PET-MAD, varied the grains' slide, the boundary's number of atoms and its repeat, at the crystal's composition. r²SCAN relaxed the lowest candidates, and this is the lowest of those that ended soundly, or the simplest that ties with it."}, "in_the_perfect_crystal": [{"form": "in place of Mo", "r²SCAN": {"site_without_the_guest": {"neighbours": "14 Mo at a mean 2.91 Å", "Voronoi_volume_A3": 15.6}, "guest_to_neighbours_A": {"Mo": [2.73, 2.73, 2.73, 2.73, 2.73, 2.74, 2.74, 2.74, 3.09, 3.09, 3.1, 3.1, 3.1, 3.1]}, "guest_Voronoi_volume_A3": 15.5, "largest_move_of_the_host_A": 0.06, "guest_Bader_charge_e": -0.45}}], "at_the_boundary": [{"form": "in place of Mo, 1.2 Å from the plane", "r²SCAN": {"site_without_the_guest": {"neighbours": "13 Mo at a mean 2.89 Å", "Voronoi_volume_A3": 15.8}, "guest_to_neighbours_A": {"Mo": [2.65, 2.65, 2.66, 2.68, 2.71, 2.72, 2.81, 2.83, 2.97, 3.07, 3.07, 3.14, 3.15]}, "guest_Voronoi_volume_A3": 15.4, "largest_move_of_the_host_A": 0.12, "guest_Bader_charge_e": -0.51, "segregation_energy_eV": -0.4}}, {"form": "in place of Mo, 1.2 Å from the plane", "r²SCAN": {"site_without_the_guest": {"neighbours": "13 Mo at a mean 2.89 Å", "Voronoi_volume_A3": 15.8}, "guest_to_neighbours_A": {"Mo": [2.63, 2.64, 2.65, 2.68, 2.71, 2.71, 2.79, 2.82, 2.96, 3.04, 3.07, 3.17, 3.24]}, "guest_Voronoi_volume_A3": 15.3, "largest_move_of_the_host_A": 0.12, "guest_Bader_charge_e": -0.52, "segregation_energy_eV": -0.4}}, {"form": "in place of Mo, 1.1 Å from the plane (the roomiest site)", "r²SCAN": {"site_without_the_guest": {"neighbours": "14 Mo at a mean 2.93 Å", "Voronoi_volume_A3": 16.1}, "guest_to_neighbours_A": {"Mo": [2.69, 2.7, 2.73, 2.74, 2.74, 2.75, 2.77, 2.79, 3.04, 3.08, 3.1, 3.15, 3.15, 3.27]}, "guest_Voronoi_volume_A3": 15.8, "largest_move_of_the_host_A": 0.12, "guest_Bader_charge_e": -0.48, "segregation_energy_eV": -0.14}}, {"form": "in place of Mo, 3.4 Å from the plane (the tightest site)", "r²SCAN": {"site_without_the_guest": {"neighbours": "14 Mo at a mean 2.90 Å", "Voronoi_volume_A3": 15.5}, "guest_to_neighbours_A": {"Mo": [2.71, 2.71, 2.72, 2.73, 2.73, 2.74, 2.74, 2.74, 3.06, 3.06, 3.07, 3.07, 3.12, 3.12]}, "guest_Voronoi_volume_A3": 15.3, "largest_move_of_the_host_A": 0.08, "guest_Bader_charge_e": -0.45, "segregation_energy_eV": 0.03}}], "lowest_form": {"segregation_energy_eV": {"r²SCAN": -0.4, "PBEsol": -0.38, "RPBE": -0.36}, "agreement": "The methods agree on the sign. In r²SCAN, PBEsol and RPBE the boundary binds the guest. They span 0.04 eV, or 10% of the largest."}, "cohesion": {"method": "The cell is parted at the weakest cut that was found for the clean boundary (others may be as weak) by 13 Å of vacuum, with a dipole correction, and relaxed. The change in the work of separation is the guest's energy on the faces less that in its lowest form at the boundary (Rice and Wang's measure), so a positive one strengthens it and a negative one embrittles it. This is ideal brittle parting, with no plasticity, and it matters only as far as the guest gathers there. r²SCAN relaxed 3 of the potential's forms on the faces.", "lab_check": "This sort passed its lab check, of the sign of a guest's effect on cohesion in metals. Most of those measurements are loose, and the size of the change is unchecked.", "with_the_guest_in_its_lowest_form_on_or_just_under_either_face": {"form": "in place of Mo, 0.2 Å beneath the outermost plane of a face", "r²SCAN": {"site_without_the_guest": {"neighbours": "10 Mo at a mean 2.87 Å"}, "guest_to_neighbours_A": {"Mo": [2.53, 2.54, 2.75, 2.76, 2.76, 2.76, 2.9, 2.9, 3.12, 3.13]}, "largest_move_of_the_host_A": 0.05, "guest_Bader_charge_e": -0.54, "change_in_work_function_eV": -0.05, "segregation_energy_eV": -0.78}, "change_in_work_of_separation_eV_per_guest": {"r²SCAN": -0.38, "PBEsol": -0.37, "RPBE": -0.4}, "at_this_coverage": {"r²SCAN": {"J_m2": -0.07, "percent_of_the_clean_work": -1.3}}, "agreement": "The methods agree on the sign. In r²SCAN, PBEsol and RPBE it lowers the work of separation of the boundary. They span 0.03 eV, or 8% of the largest."}, "with_the_guest_left_where_that_cut_finds_it": "the same form"}, "structure": {"about": "The lowest form at the boundary, relaxed in r²SCAN, in Å, from the guest outwards. The boundary is normal to z.", "cell": [[7.718, 5.457, 0.0], [-7.718, 5.457, 0.0], [-1.294, -1.03, 29.101]], "atoms": "Ni 0.00 0.00 0.00; Mo 1.23 0.96 2.14; Mo 2.50 -0.88 -0.08; Mo -1.37 -0.87 2.10; Mo -1.32 0.09 -2.33; Mo -0.07 -2.70 -0.08; Mo -0.07 2.72 -0.09; Mo -2.64 0.97 -0.17; Mo 1.21 1.01 -2.35; Mo 1.19 -1.75 2.09; Mo 2.46 1.83 -0.08; Mo -1.34 1.82 2.08; Mo 1.21 -1.72 -2.33; Mo -2.61 -1.75 -0.13; Mo -1.37 -2.65 -2.44; Mo -1.36 2.83 -2.44; Mo -0.07 0.03 4.33; Mo 3.79 0.03 2.11; Mo 2.48 -3.59 -0.07; Mo -1.36 -3.60 2.11; Mo 1.21 3.67 2.12; Mo -3.93 0.03 2.11; Mo 3.80 -0.78 -2.43; Mo 1.22 3.73 -2.37; Mo -3.90 -0.78 -2.44; Mo -0.07 -0.80 -4.61; Mo 3.80 1.96 -2.43; Mo -3.91 1.94 -2.42; Mo -0.06 1.92 -4.61; Mo 2.51 -0.87 4.33; Mo -0.07 -2.69 4.33; Mo 3.79 -2.70 2.11; Mo 1.22 -4.51 2.12; Mo -0.07 2.76 4.33; Mo -2.65 0.95 4.33; Mo 5.08 0.96 -0.15; Mo 1.22 -4.46 -2.37; Mo -3.93 -2.70 2.11; Mo 2.50 0.10 -4.61; Mo -5.22 -0.87 -0.09; Mo 2.51 1.86 4.34; Mo -2.65 -1.79 4.33; Mo 5.09 -1.78 -0.14; Mo -2.63 1.03 -4.63; Mo -2.63 -1.70 -4.63; Mo -0.06 -3.52 -4.63; Mo 2.50 -2.62 -4.62; Mo 2.50 2.83 -4.63; Mo 2.50 -3.59 4.32; Mo -0.06 4.66 -4.64; Mo 5.07 0.94 4.32; Mo 1.22 0.95 6.56; Mo 6.36 -0.87 2.10; Mo -1.36 -0.88 6.56; Mo 6.35 0.10 -2.44; Mo -5.21 -0.87 4.33; Mo 5.08 -1.80 4.31; Mo 1.22 -1.78 6.56; Mo -0.07 -5.43 4.33; Mo -1.36 1.85 6.56; Mo 5.07 1.02 -4.65; Mo -5.21 0.11 -4.63; Mo -1.35 0.11 -6.85; Mo 1.22 1.02 -6.85; Mo 5.07 -1.71 -4.64; Mo 1.22 -1.71 -6.84; Mo -1.35 -2.62 -6.86; Mo -1.35 2.83 -6.86; Mo 3.79 0.03 6.56; Mo -1.36 -3.61 6.56; Mo 1.22 3.68 6.56; Mo -3.93 0.04 6.57; Mo 7.65 0.01 -0.09; Mo 3.79 -0.80 -6.86; Mo 1.22 3.74 -6.85; Mo -3.92 -0.80 -6.85; Mo 3.79 -2.69 6.57; Mo 1.22 -4.51 6.56; Mo 3.79 1.93 -6.85; Mo -3.93 -2.69 6.57; Mo -3.93 1.93 -6.85; Mo 1.22 -4.44 -6.85; Mo -0.07 0.04 8.78; Mo -0.06 -0.80 -9.09; Mo 6.36 -0.88 6.56; Mo -0.07 -2.69 8.78; Mo 2.50 -0.87 8.79; Mo -0.07 2.77 8.78; Mo -2.65 0.95 8.79; Mo -0.06 1.92 -9.08; Mo 2.50 1.85 8.79; Mo -2.65 -1.78 8.79; Mo 6.37 0.11 -6.86; Mo 2.51 0.11 -9.09; Mo -2.64 1.02 -9.09; Mo -2.64 -1.71 -9.09; Mo -0.06 -3.53 -9.08; Mo 2.50 -2.62 -9.09; Mo 2.50 -3.60 8.79; Mo 2.50 2.84 -9.09; Mo 5.07 0.95 8.79; Mo -0.06 4.65 -9.09; Mo -5.21 -0.87 8.79; Mo 5.07 -1.78 8.79; Mo -0.07 -5.42 8.78; Mo 5.08 1.02 -9.09; Mo -5.21 0.11 -9.09; Mo 5.08 -1.71 -9.09; Mo 1.21 0.97 10.98; Mo -1.35 -0.88 10.99; Mo 1.21 -1.76 10.98; Mo -1.35 1.85 10.99; Mo -1.35 0.10 -11.32; Mo 1.22 1.02 -11.32; Mo 1.22 -1.71 -11.32; Mo -1.35 -3.61 10.99; Mo 1.21 3.69 10.98; Mo 3.79 0.03 11.05; Mo -1.35 -2.63 -11.32; Mo -3.93 0.03 11.05; Mo -1.35 2.83 -11.32; Mo 1.21 -4.49 10.98; Mo 3.79 -0.80 -11.32; Mo 1.22 3.74 -11.32; Mo 3.79 -2.70 11.05; Mo -3.92 -0.80 -11.32; Mo -3.93 -2.70 11.05; Mo 3.79 1.93 -11.32; Mo -3.92 1.93 -11.32; Mo 1.22 -4.44 -11.33; Mo 6.37 -0.88 10.99; Mo 6.37 0.10 -11.32; Mo -0.07 0.00 13.28; Mo -0.07 2.72 13.28; Mo -0.07 -2.73 13.28; Mo -0.06 -0.80 -13.55; Mo 2.51 0.90 13.35; Mo -2.65 -0.95 13.35; Mo -0.06 1.93 -13.55; Mo 2.51 -1.83 13.35; Mo -2.65 1.78 13.35; Mo 2.51 0.10 -13.55; Mo -2.64 1.01 -13.54; Mo -2.64 -1.72 -13.54; Mo -0.06 -3.53 -13.55; Mo 2.51 -2.63 -13.55; Mo 2.51 2.83 -13.55; Mo -2.65 -3.68 13.35; Mo 5.06 -0.95 13.35; Mo -0.06 4.65 -13.55; Mo -5.21 0.90 13.35; Mo -0.07 -5.46 13.28; Mo -5.21 -1.82 13.35; Mo 5.08 1.01 -13.54; Mo -5.21 0.10 -13.55; Mo 5.08 -1.72 -13.54"}, "run_times": ["relaxations with the learned potential PET-MAD, which propose the guest's sites, 3 runs (128 to 156 atoms): 61 to 167 s each on 16 vCPUs (AMD EPYC, Intel Xeon).", "r²SCAN relaxation (128 atoms): 139 s on 8 vCPUs (AMD EPYC).", "r²SCAN relaxation, in which at least one calculation stopped for want of memory, 2 runs: 397 to 424 s each on 8 vCPUs (AMD EPYC).", "r²SCAN relaxation (128 atoms): 18 s on one H200.", "r²SCAN relaxation, 6 runs (129 to 157 atoms): 16 to 54 s each on one H100.", "r²SCAN single point, with a search for lower electronic states, in the DFT code, 10 runs (128 to 156 atoms): 39 to 101 s each on one H100.", "r²SCAN single point, with a search for lower electronic states, in the DFT code (128 atoms): 38 s on one H200.", "PBEsol stresses of the perfect crystal, for its lattice, in the DFT code (1 atoms): 5 s on 16 vCPUs (AMD EPYC).", "PBEsol single point, with a search for lower electronic states, in the DFT code (128 atoms): 30 s on one H200.", "PBEsol single point, with a search for lower electronic states, in the DFT code, 5 runs (128 to 156 atoms): 22 to 45 s each on one H100.", "RPBE stresses of the perfect crystal, for its lattice, in the DFT code (1 atoms): 4 s on 16 vCPUs (AMD EPYC).", "RPBE single point, with a search for lower electronic states, in the DFT code, 2 runs (128 atoms): 15 to 21 s each on one H200.", "r²SCAN relaxation, 9 runs (156 atoms): 232 to 4,059 s each on 16 vCPUs (AMD EPYC, AMD EPYC 9755, Intel Xeon).", "r²SCAN single point, with a search for lower electronic states, in the DFT code (156 atoms): 2,478 s on 16 vCPUs (AMD EPYC).", "RPBE single point, with a search for lower electronic states, in the DFT code, 4 runs (156 atoms): 30 to 48 s each on one H100."]}